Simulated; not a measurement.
{"formula": "V4Fe2N", "space_group": "Fd-3m", "property": "magnetic ground state among collinear orders", "method": {"name": "r²SCAN", "program": "dft", "known_error": "On metals of V to Ni other than oxides and halides in our tests, it told rightly whether a magnet has a net moment or is an antiferromagnet in 82 of 96, made strong magnets' net moments 14% too large on average, and gave moments to 13 of 22 that have no magnetic order. Its competing phases and elements may have used any of our builds. Put on one zero, their energies agreed within 0.13 meV per atom in nine of ten, but about one magnetic run in fifty ended in another state."}, "notes": ["The moments are spins alone, and a site's is that within a sphere whose radius is about 0.4 of its atom's shortest bond.", "A label such as V1 counts that element's sites, in the structure's order.", "The polarisation is averaged over about 0.1 eV.", "Moments that are too large can reverse the polarisation's sign, as they do in iron.", "In our tests r²SCAN made most magnetic metals' net moments too large, a few by over half. A weak moment can be several times too large, and even a large one may not be real."], "caution": "Some of these results are doubtful; see the notes after them.", "values": {"magnetic_order": "ferrimagnetic", "kind_of_order_is_decided_in_this_method": true, "net_moment_μB_per_formula_unit": 4.28, "magnetisation_T": 0.62, "site_moments_μB": {"V1": -0.74, "V2": 0.2, "Fe": 2.28}, "spin_polarisation_at_fermi_level_percent": 37, "list_of_orders": [{"order": "parallel spins on Fe with V1 opposed", "energy_meV_per_magnetic_atom": 0}, {"order": "spins opposed in all of the Fe–V1 pairs at 2.35 Å and 3/4 of the Fe–Fe pairs at 3.95 Å (0.8 μB on only 1/4 of the V)", "energy_meV_per_magnetic_atom": 74}, {"order": "spins opposed in all of the Fe–Fe pairs at 3.95 Å (no moment on V)", "energy_meV_per_magnetic_atom": 91}]}, "structure": {"origin_choice": 2, "cell": {"a": 10.869}, "sites": [["V", "16c", 0, 0, 0], ["V", "48f", 0.4423, 0.125, 0.125], ["Fe", "32e", 0.2081, 0.2081, 0.2081], ["N", "16d", 0.5, 0.5, 0.5]], "relaxed_in": "r²SCAN", "starting_structure": "a guess, made by putting other elements into another crystal's structure, and relaxing or resizing it with learned potentials"}, "ground_state": {"method": "r²SCAN", "program": "dft", "energy_above_hull_meV_per_atom": 55}, "notes_on_the_results": {"notes": ["By their coarse meshes of k-points, the list's energies can be several meV off.", "Spins are opposed in all of the Fe–V1 pairs at 2.35 Å and in none of the Fe–Fe pairs at 2.55 Å. The pairs that N bridges at over 140° are V–N–V at 4.04 Å (180°), all parallel.", "This is the lowest state found from 18 collinear starts. The list's distances and energies, per magnetic atom, are from rougher runs with fewer k-points, on the structure relaxed from parallel spins. With the two compared states relaxed and with the full k-points, the best other state whose large spins aren't parallel lies 61 meV per magnetic atom higher. The list leaves out further states, from +97 up. The atoms that count as magnetic here are 1/4 of the V and all of the Fe."]}}